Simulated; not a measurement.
{"film": "amorphous In–Ga–Zn oxide (In:Ga:Zn = 1:4:1)", "defect": "one added F", "method": "Plane-wave PAW DFT in our DFT code, at the one k-point (¼, ¼, ¼) and at the film's own fixed lattice. r²SCAN found the structures, with the middle of a smooth cutoff at 330 eV in the searches and then at 540 eV. HSE06, DD-PBE0 and HISS are single points at those structures, at 510 eV. DD-PBE0 has 1/ε∞ = 0.294 of exact exchange, by the film's calculated ε∞, and HISS is a double range-separated hybrid. An even number of electrons was relaxed without spin, and then tested for a lower magnetic state in r²SCAN, but not in the hybrids. \"HSE06, relaxed\" is no single point, but has each structure converged again in HSE06. At each charge DFT relaxed starting structures about the site. Where a first round of those gave a form of the wanted sort, with an even number of electrons, a learned potential proposed more. The lowest form of that sort was taken, which needn't be the lowest in the cell. Where hops were searched, it then settled, step by step, into any lower minimum that it reaches with its charge kept, either over less than 0.2 eV or, if that minimum is no hop away, by a way no higher than its lowest hop. The film wasn't annealed about it. Only the ion F⁻ was searched, between the film's atoms or in the place of an O that it pushes out. The first starts lay within about 3.5 Å of the chosen O, and were followed wherever they relaxed to. A hop moves the defect by over 1.5 Å, or changes which anions are bonded to each other. It keeps its charge all the way, and in r²SCAN has a barrier back of at least 0.15 eV. Ways on which the charge leaves for a band weren't aimed at, and don't count. A move of under 2.5 Å counts only if the ion both loses a metal and gains one. Changing places with an O was hardly searched. A hop may only cross the void that it's in, and leaving that can take several times as much, so the lowest doesn't show how mobile it is. A hop's barrier is r²SCAN's highest saddle over the start, with no zero-point energy or correction for images. Where it has several, those within 0.1 eV of that one were tested too, and some lower ones, as where its prefactor is large. Its rate adds the waiting time over any of them that lengthens the wait by a quarter or more in some method. An untested one may still be the slowest. A rate is along that one way, and counts no time in any minimum but the start. A hop's end may fall further. A single hop may be undone, so these aren't the activation energies of diffusion. Rates are from harmonic transition-state theory with quantum modes and no thermal expansion, times Skodje and Truhlar's tunnelling factor for a parabolic barrier. A prefactor is one saddle's rate divided by exp(−barrier/kT), so it includes the zero-point energy, which the barrier leaves out. Every method's rate has r²SCAN's prefactor, in which any other mode within 15 cm⁻¹ of zero counts as 15. A hop is a site's lowest of its sort in r²SCAN, even where the defect would sooner ionise. A site has no value where none of that sort was converged, and may have none where its search suggests a lower one, so those that have one needn't be typical. Nor has it one in a method in which the hop is shallow, with a filled level at its start or a counted saddle over the conduction edge or within 0.3 eV of it. Of a site's hops that end with the same sort of bonds among anions, only the lowest counts, and none does where a lower way was left unjoined. Two sites that lead to one form and hop count once. Each quantity is over the sites that have it in all the methods shown, if there are at least four, and a method that lacks over a fifth of its sites isn't shown. Any groups are by the metals about the defect's anion at the start.", "film's_making": "The film is modelled by 8 cubic, periodic and stoichiometric cells of 174 atoms, with no surface and no hydrogen of their own. A learned potential cooled each from a melt, at 10 K/ps from 1,900 to 700 K, at no pressure. r²SCAN relaxed the cells to zero pressure, though a cube keeps a shear stress of about 1 GPa, and aged them: it put a vacancy (neutral, and +2) or a proton at each O, or a hydride beside each metal atom, relaxed, undid that and relaxed again, and kept any form that was over 0.04 eV lower with no O–O or metal–metal bond. A wider search can still find lower ones. A sputtered or ALD film isn't made so, and its structure may differ.", "known_errors": {"hops": "At 14 sites of seven such defects in two compositions, r²SCAN's search was repeated with about twice the starts and paths. Two, of F and Cl in an O's place, found lower starts and hadn't ended. Of the others' 14 lowest barriers, eight stayed within 0.05 eV, and six fell, by 3 to 23%, so a lower hop is often missed. Converged again in cells four times as large, in r²SCAN at the lower cutoff, 13 barriers moved by 0.06 eV (root mean square; 4% of their mean), and one of them by about 20%. Another, which moves 26 atoms, didn't converge there. At the same structures, 94 r²SCAN barriers, none of them O₂'s, differed in VASP by 0.05 eV (root mean square; 4% of their mean), and the oxide ion's by 9%. Against the RPA at the same structures, 131 barriers of F, Cl, N₂ and the oxide ion differed by 8% in r²SCAN, 4% in HSE06, 5% in DD-PBE0 and 14% in HISS (root mean squares, over their mean of 1.3 eV). These defects' prefactors weren't tested, and nor was the harmonic approximation."}, "lab_check": {"hops": "We know of no measured barrier or rate that is surely this defect's, so these values are unchecked."}, "density_g/cm³": 5.53, "sites": "16 in 8 cells, each an O that was chosen at random, apart from its cell's others", "sites_at_which_a_hop_was_found,_by_charge": {"−1": 16}, "the barrier of the lowest hop found at charge −1 (F moves to another place), in eV": {"sites": 16, "mean": {"r²SCAN": 1.1, "HSE06": 1.11, "DD-PBE0": 1.13, "HISS": 1.17, "HSE06, relaxed": 1.11}, "standard_deviation": {"r²SCAN": 0.43, "HSE06": 0.45, "DD-PBE0": 0.46, "HISS": 0.5, "HSE06, relaxed": 0.45}, "least": {"r²SCAN": 0.45, "HSE06": 0.44, "DD-PBE0": 0.44, "HISS": 0.44, "HSE06, relaxed": 0.44}, "most": {"r²SCAN": 1.7, "HSE06": 1.74, "DD-PBE0": 1.78, "HISS": 1.89, "HSE06, relaxed": 1.74}, "HSE06's_mean_by_the_metals": {"Ga2": "1.08 at 3 sites", "GaZn": "0.99 at 3 sites", "InGa": "1.09 at 4 sites"}}, "log10 of the rate per second of the lowest hop found at charge −1 (F moves to another place), at 100 °C": {"sites": 16, "mean": {"r²SCAN": -1.8, "HSE06": -2.0, "DD-PBE0": -2.2, "HISS": -2.8, "HSE06, relaxed": -2.0}, "standard_deviation": {"r²SCAN": 6.2, "HSE06": 6.3, "DD-PBE0": 6.4, "HISS": 6.9, "HSE06, relaxed": 6.3}}, "log10 of the rate per second of the lowest hop found at charge −1 (F moves to another place), at 250 °C": {"sites": 16, "mean": {"r²SCAN": 2.5, "HSE06": 2.3, "DD-PBE0": 2.1, "HISS": 1.7, "HSE06, relaxed": 2.3}, "standard_deviation": {"r²SCAN": 4.5, "HSE06": 4.6, "DD-PBE0": 4.6, "HISS": 5.0, "HSE06, relaxed": 4.6}}, "log10 of the rate per second of the lowest hop found at charge −1 (F moves to another place), at 400 °C": {"sites": 16, "mean": {"r²SCAN": 4.8, "HSE06": 4.7, "DD-PBE0": 4.6, "HISS": 4.2, "HSE06, relaxed": 4.7}, "standard_deviation": {"r²SCAN": 3.5, "HSE06": 3.6, "DD-PBE0": 3.7, "HISS": 3.9, "HSE06, relaxed": 3.6}}}